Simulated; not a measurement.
{"series": "Wet etching by H₂O₂ with F⁻, as an oxidant, with 3 further water molecules: Si(SiH₃)–SiH₃, with H or F on the centre", "what_changes": "the number of F groups on the centre", "about": "These values are gathered from the members' own records, and the series may have further members that aren't given here. A pair of members is compared in the methods that have both. The methods disagree on it if two put it in opposite orders, each by more than any stated margin, and it's otherwise too close to tell if one is within that margin. Signs are counted likewise. A percentage is null where the mean size is within the margin. Agreement between methods doesn't show that they're right.", "quantities": [{"quantity": "the free-energy barrier at 25 °C, in kJ/mol, as the largest rise from the separate reactants, their complex or an intermediate", "methods_and_checks": ["Each cluster is a free molecule, whose name gives the bond that breaks after a dash, or as atoms 1 and 2 of its SMILES, and one step's rate isn't a film's etch rate. The functionals' values are def2-TZVPD single points by PySCF 2.15.1, in SMD water unless another continuum is named, on B3LYP-D4's structures, which a learned potential proposed, and with B3LYP-D4's vibrations. Any CCSD(T) is Psi4 1.11's DLPNO, with MP2's correction to the basis limit and ωB97M-V's solvation. The separate reactants are the cluster alone, and the etchant with its waters, each at 1 mol/L but for water, which is pure. Every method's barrier is along the path whose top is the lowest found by ωB97M-V, though it may start from a minimum beside that path, and every method's highest free energy is on that same path, which needn't be the lowest by the other methods. These calculations missed their check against measurements. ωB97M-V's barriers are 13 kJ/mol (17%) off on average for molecules in water, and order 49 of 53 clearly different pairs rightly, but its differences are about as far off as the measured ones are large. Against films' etch rates it's 27 kJ/mol (30%) off for Si, Ge and their compounds, and 44 (54%) too low for metals' oxides. It orders only 24 of 35 clear pairs of films rightly, and wrongly makes nitride faster than silica in dilute HF, and Ge slower than Si in H₂O₂.", "In our oxidations by peroxides, ωB97M-V is on average 14 kJ/mol (about 12% of the barrier) above CCSD(T) at 100 highest saddles whose O–O is over 1.7 Å, by up to 49, but on average level with it at 292 shorter ones. So a barrier with a long O–O is probably too high, and its choice between two mechanisms with unlike O–O lengths is unreliable.", "The products' complex is the lowest oxidised form that was found, which may lie further steps beyond the last saddle.", "The etchant's parts start together, and the cost of bringing them together from a dilute bath is left out."], "members": [{"member": "SiH₂(SiH₃)–SiH₃", "note": "Oxidation in several steps. Its zero leaves out the coming together of F⁻ and H₂O₂ from a dilute bath, whose free energy is −6 kJ/mol by ωB97M-V at 1 mol/L, from three waters round each.", "ωB97M-V": 122.8, "PBE0-D3(BJ)": 107.3, "r²SCAN-D4": 78.8, "LC-ωPBE-D3(BJ)": 149.6, "CCSD(T)": 116.9, "ωB97M-V in C-PCM": 108.9}, {"member": "SiH(SiH₃)F–SiH₃", "note": "Oxidation in several steps. Its zero leaves out the coming together of F⁻ and H₂O₂ from a dilute bath, whose free energy is −6 kJ/mol by ωB97M-V at 1 mol/L, from three waters round each.", "ωB97M-V": 66.5, "PBE0-D3(BJ)": 54.3, "r²SCAN-D4": 48.6, "LC-ωPBE-D3(BJ)": 87.7, "CCSD(T)": 62.0, "ωB97M-V in C-PCM": 54.8}, {"member": "Si(SiH₃)F₂–SiH₃", "note": "Oxidation in several steps. Its zero leaves out the coming together of F⁻ and H₂O₂ from a dilute bath, whose free energy is −6 kJ/mol by ωB97M-V at 1 mol/L, from three waters round each.", "ωB97M-V": 54.5, "PBE0-D3(BJ)": 40.2, "r²SCAN-D4": 31.1, "LC-ωPBE-D3(BJ)": 76.6, "CCSD(T)": 53.0, "ωB97M-V in C-PCM": 49.9}], "agreement": {"margin": 4.0, "all methods": {"on_each_member's_sign": {"agree": 3, "disagree": 0}, "on_each_pair's_order": {"agree": 3, "disagree": 0}}, "PBE0-D3(BJ) against ωB97M-V": {"on_each_member's_sign": {"agree": 3, "disagree": 0}, "on_each_pair's_order": {"agree": 3, "disagree": 0}, "mean_difference": -14.0, "mean_absolute_difference_as_percent_of_the_mean_size": 17.2, "mean_absolute_difference_in_changes_between_members_as_percent_of_their_mean_size": 4.8}, "r²SCAN-D4 against ωB97M-V": {"on_each_member's_sign": {"agree": 3, "disagree": 0}, "on_each_pair's_order": {"agree": 3, "disagree": 0}, "mean_difference": -28.4, "mean_absolute_difference_as_percent_of_the_mean_size": 35.0, "mean_absolute_difference_in_changes_between_members_as_percent_of_their_mean_size": 38.2}, "LC-ωPBE-D3(BJ) against ωB97M-V": {"on_each_member's_sign": {"agree": 3, "disagree": 0}, "on_each_pair's_order": {"agree": 3, "disagree": 0}, "mean_difference": 23.4, "mean_absolute_difference_as_percent_of_the_mean_size": 28.8, "mean_absolute_difference_in_changes_between_members_as_percent_of_their_mean_size": 8.2}, "CCSD(T) against ωB97M-V": {"on_each_member's_sign": {"agree": 3, "disagree": 0}, "on_each_pair's_order": {"agree": 3, "disagree": 0}, "mean_difference": -3.97, "mean_absolute_difference_as_percent_of_the_mean_size": 4.9, "mean_absolute_difference_in_changes_between_members_as_percent_of_their_mean_size": 6.4}, "ωB97M-V in C-PCM against ωB97M-V": {"on_each_member's_sign": {"agree": 3, "disagree": 0}, "on_each_pair's_order": {"agree": 3, "disagree": 0}, "mean_difference": -10.1, "mean_absolute_difference_as_percent_of_the_mean_size": 12.4, "mean_absolute_difference_in_changes_between_members_as_percent_of_their_mean_size": 13.6}}}, {"quantity": "the path's highest free energy above the separate reactants at 25 °C, in kJ/mol", "methods_and_checks": ["Each cluster is a free molecule, whose name gives the bond that breaks after a dash, or as atoms 1 and 2 of its SMILES, and one step's rate isn't a film's etch rate. The functionals' values are def2-TZVPD single points by PySCF 2.15.1, in SMD water unless another continuum is named, on B3LYP-D4's structures, which a learned potential proposed, and with B3LYP-D4's vibrations. Any CCSD(T) is Psi4 1.11's DLPNO, with MP2's correction to the basis limit and ωB97M-V's solvation. The separate reactants are the cluster alone, and the etchant with its waters, each at 1 mol/L but for water, which is pure. Every method's barrier is along the path whose top is the lowest found by ωB97M-V, though it may start from a minimum beside that path, and every method's highest free energy is on that same path, which needn't be the lowest by the other methods. These calculations missed their check against measurements. ωB97M-V's barriers are 13 kJ/mol (17%) off on average for molecules in water, and order 49 of 53 clearly different pairs rightly, but its differences are about as far off as the measured ones are large. Against films' etch rates it's 27 kJ/mol (30%) off for Si, Ge and their compounds, and 44 (54%) too low for metals' oxides. It orders only 24 of 35 clear pairs of films rightly, and wrongly makes nitride faster than silica in dilute HF, and Ge slower than Si in H₂O₂.", "In our oxidations by peroxides, ωB97M-V is on average 14 kJ/mol (about 12% of the barrier) above CCSD(T) at 100 highest saddles whose O–O is over 1.7 Å, by up to 49, but on average level with it at 292 shorter ones. So a barrier with a long O–O is probably too high, and its choice between two mechanisms with unlike O–O lengths is unreliable.", "The products' complex is the lowest oxidised form that was found, which may lie further steps beyond the last saddle.", "The etchant's parts start together, and the cost of bringing them together from a dilute bath is left out."], "members": [{"member": "SiH₂(SiH₃)–SiH₃", "ωB97M-V": 122.8, "PBE0-D3(BJ)": 107.3, "r²SCAN-D4": 78.8, "LC-ωPBE-D3(BJ)": 149.6, "CCSD(T)": 116.9, "ωB97M-V in C-PCM": 108.9}, {"member": "SiH(SiH₃)F–SiH₃", "ωB97M-V": 66.5, "PBE0-D3(BJ)": 54.3, "r²SCAN-D4": 48.6, "LC-ωPBE-D3(BJ)": 87.7, "CCSD(T)": 62.0, "ωB97M-V in C-PCM": 54.8}, {"member": "Si(SiH₃)F₂–SiH₃", "ωB97M-V": 54.4, "PBE0-D3(BJ)": 40.2, "r²SCAN-D4": 31.1, "LC-ωPBE-D3(BJ)": 76.6, "CCSD(T)": 53.0, "ωB97M-V in C-PCM": 47.1}], "agreement": {"margin": 4.0, "all methods": {"on_each_member's_sign": {"agree": 3, "disagree": 0}, "on_each_pair's_order": {"agree": 3, "disagree": 0}}, "PBE0-D3(BJ) against ωB97M-V": {"on_each_member's_sign": {"agree": 3, "disagree": 0}, "on_each_pair's_order": {"agree": 3, "disagree": 0}, "mean_difference": -14.0, "mean_absolute_difference_as_percent_of_the_mean_size": 17.2, "mean_absolute_difference_in_changes_between_members_as_percent_of_their_mean_size": 4.8}, "r²SCAN-D4 against ωB97M-V": {"on_each_member's_sign": {"agree": 3, "disagree": 0}, "on_each_pair's_order": {"agree": 3, "disagree": 0}, "mean_difference": -28.4, "mean_absolute_difference_as_percent_of_the_mean_size": 35.0, "mean_absolute_difference_in_changes_between_members_as_percent_of_their_mean_size": 38.2}, "LC-ωPBE-D3(BJ) against ωB97M-V": {"on_each_member's_sign": {"agree": 3, "disagree": 0}, "on_each_pair's_order": {"agree": 3, "disagree": 0}, "mean_difference": 23.4, "mean_absolute_difference_as_percent_of_the_mean_size": 28.8, "mean_absolute_difference_in_changes_between_members_as_percent_of_their_mean_size": 8.2}, "CCSD(T) against ωB97M-V": {"on_each_member's_sign": {"agree": 3, "disagree": 0}, "on_each_pair's_order": {"agree": 3, "disagree": 0}, "mean_difference": -3.93, "mean_absolute_difference_as_percent_of_the_mean_size": 4.8, "mean_absolute_difference_in_changes_between_members_as_percent_of_their_mean_size": 6.6}, "ωB97M-V in C-PCM against ωB97M-V": {"on_each_member's_sign": {"agree": 3, "disagree": 0}, "on_each_pair's_order": {"agree": 3, "disagree": 0}, "mean_difference": -11.0, "mean_absolute_difference_as_percent_of_the_mean_size": 13.5, "mean_absolute_difference_in_changes_between_members_as_percent_of_their_mean_size": 9.6}}}]}